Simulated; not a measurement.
{"formula": "Ca4InSn3", "space_group": "Pmm2", "property": "Bader charges", "method": {"name": "r²SCAN, with Bader's analysis of the density", "program": "our DFT code", "known_error": "In our tests on over 100 crystals, our DFT code's and VASP's mean charges of an element differed by 0.01 e in the median, and by about 0.3 e at most, in perchlorates, where our DFT code's match a calculation with all the electrons."}, "notes": ["Sites are numbered by element in the order of the structure's list, and are given only where an element's atoms differ by 0.05 e or more.", "A Bader charge is not an oxidation state: in a salt it's usually smaller, and in an alloy it also counts how the atoms share the space.", "Our own script averages the atoms' charges, and gives any maximum of the density on a bond between two like atoms of a non-metal or metalloid to those atoms.", "Electrons between the atoms, as in an electride, count as an atom's unless the density has a maximum there.", "The values leave out spin–orbit coupling."], "structure": {"cell": {"a": 4.46, "b": 4.774, "c": 11.489}, "sites": [["Ca", "1a", 0, 0, 0], ["Ca", "1b", 0, 0.5, 0.501], ["Ca", "1c", 0.5, 0, 0.7313], ["Ca", "1d", 0.5, 0.5, 0.2332], ["In", "1a", 0, 0, 0.2844], ["Sn", "1b", 0, 0.5, 0.7842], ["Sn", "1c", 0.5, 0, 0.4484], ["Sn", "1d", 0.5, 0.5, 0.9487]], "relaxed_in": "r²SCAN", "starting_structure": "a guess, made by putting other elements into a known structure and scaling its cell"}, "values": {"mean_charges_e": {"Ca": 1.37, "In": -1.22, "Sn": -1.42}, "charges_of_unlike_sites_e": {"Sn1": -1.33, "Sn2": -1.59, "Sn3": -1.32}, "mean_basin_volumes_Å3": {"Ca": 16.3, "In": 43.5, "Sn": 45.3}}, "ground_state": {"method": "r²SCAN", "program": "our DFT code", "energy_above_hull_meV_per_atom": 0, "magnetic_order": "none"}, "run_times": {"this_property": ["Our DFT code, r²SCAN single point with Bader charges (8 atoms, 336 k-points): 64 s on 4 vCPUs (Intel Xeon)."]}}